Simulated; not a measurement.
{"title": "Diffusion of Os through Mo₂C, as an interstitial", "series": ["Guests in Mo₂C, between the sites", "Os in conducting carbides, between the sites"], "method": "Plane-wave PAW DFT in our DFT code, in a neutral periodic cell of the ideal crystal, of fixed size, at 0 K, with no zero-point energy or spin–orbit coupling. The learned potential PET-OMat-S 1.0 proposed starting structures, and gives none of the values. r²SCAN relaxed them with quicker settings: a 2×2×2 k-mesh, a smearing of 0.2 eV, coarser grids, larger cores for a host's late metals, and plane waves that fade out around 390 eV. r²SCAN's energies are single points at those structures, on a 6×6×5 mesh (interpolated from a coarser one) with that cutoff at 570 eV and a search for lower electronic and magnetic states, and are extrapolated from a smearing of 0.1 eV to none. PBEsol, RPBE and optB86b-vdW gave single points on the coarse mesh, with spin only where r²SCAN has moments and with those structures stretched to each one's own lattice, and take r²SCAN's correction for the mesh.", "search": "The potential found 24 forms and tried 114 paths between them. r²SCAN then made 32 relaxations, screened the saddles that could matter by single points, and made 32 climbing-image elastic bands, from bent starts. No saddle's vibrations were calculated. The search lets the guest push out a host atom that stays near, but adds no other defect to the ideal crystal. This is diffusion through the perfect lattice, while in a real film grain boundaries are often much faster.", "definitions": "The migration barrier is the highest saddle of the lowest path found on which the guest can travel without end, over the defect's lowest form. The highest saddle over the guest's own element is the solution energy plus the barrier. The guest comes from hexagonal close-packed Os. The host's formation energy takes its carbon from diamond. A relaxation volume is by how much the defect would swell the crystal at a fixed shape (which the bulk modulus also assumes), and directions are on the conventional cell's three axes.", "known_errors": "Interstitials' barriers in compounds haven't been checked against measurements. In tests, a final mesh 1.6 times as dense moved 9 barriers by 0.01 eV on average (0.4% of their size, and 0.03 eV at most), and 21 vacancies' formation energies by 0.03 eV on average (1.4% of their size, and 0.13 eV at most). Cells of twice the size moved 14 barriers by 0.09 eV on average (3.0% of their size, and 0.39 eV at most), and 12 vacancies' formation energies by 0.07 eV on average (2.3% of their size, and 0.29 eV at most). VASP in our DFT code's place moved 7 barriers by 0.01 eV on average (0.3% of their size, and 0.02 eV at most), and 4 vacancies' formation energies by 0.01 eV on average (0.3% of their size, and 0.02 eV at most). The search can miss a lower path or form. Of 53 routes that a test searched again, twice as hard and with other potentials, 4 ended with a saddle or a resting form over 0.1 eV lower, and 2 with one that much higher, by up to 23% of the barrier. ", "host": {"name": "Mo₂C", "structure": "anti-α-PbO₂ type", "space_group": "Pbcn (60)", "r²SCAN lattice constants, Å": [4.725, 6.052, 5.209], "r²SCAN bulk modulus, GPa": 308, "supercell": "144 sites, at least 12.05 Å from their images", "formation energy, eV per atom": {"r²SCAN": -0.17, "PBEsol": -0.2, "RPBE": -0.18, "optB86b-vdW": -0.19}, "r²SCAN mean Bader charges, e": {"Mo": 0.8, "C": -1.61}, "r²SCAN chemical potentials, in eV from the pure elements'": {"Mo-rich": {"Mo": 0.0, "C": -0.51}, "C-rich": {"Mo": -0.25, "C": 0.0}}}, "values": {"migration barrier, eV": {"r²SCAN": 0.59, "PBEsol": 0.54, "RPBE": 0.55, "optB86b-vdW": 0.53}, "solution energy, eV": {"r²SCAN": 6.18, "PBEsol": 6.29, "RPBE": 6.09, "optB86b-vdW": 6.05}, "highest saddle over the guest's own element, eV": {"r²SCAN": 6.77, "PBEsol": 6.82, "RPBE": 6.64, "optB86b-vdW": 6.58}, "directions": "That barrier is for travel along [0 0 1] or any equivalent.", "migration barrier in all three dimensions, eV": {"r²SCAN": 1.31, "PBEsol": 1.52, "RPBE": 1.31, "optB86b-vdW": 1.44}, "agreement": "r²SCAN, PBEsol, RPBE and optB86b-vdW put the migration barrier from 0.53 to 0.59 eV, a spread of 10% of r²SCAN's value."}, "rates": {"about": "Each is log₁₀ of a rate in s⁻¹, as ν exp(−E/kT) with that functional's energy. ν is 2.9 THz, the frequency in a sine-shaped well of the limiting hop's r²SCAN height, length and mass. That leaves out the entropy and the number of equivalent hops, which can add two or more decades, and an error of 0.1 eV is 0.75 decades at 400 °C.", "one interstitial's passages over the highest saddle": {"100 °C": {"r²SCAN": 4.5, "PBEsol": 5.2, "RPBE": 5.1, "optB86b-vdW": 5.2}, "400 °C": {"r²SCAN": 8.0, "PBEsol": 8.4, "RPBE": 8.4, "optB86b-vdW": 8.5}, "800 °C": {"r²SCAN": 9.7, "PBEsol": 9.9, "RPBE": 9.9, "optB86b-vdW": 9.9}}}, "the lowest form, in r²SCAN": {"form": "The guest lies off the sites, 1.52 Å from the nearest. Empty or shared site: Mo (1.5 Å from the guest). An atom of Mo (2.3 Å from the guest) lies off the sites, 2.06 Å from an atom of C.", "guest's nearest atoms' distances, Å": {"C": [2.21, 2.44, 2.5], "Mo": [2.29, 2.39, 2.44, 2.56, 2.71, 2.76]}, "guest's Bader charge, e": -0.45, "guest's Bader volume, Å³": 15.8, "guest's moment, μB": 0.0, "relaxation volume, Å³": 17.1, "atoms around the guest (x y z from it, Å)": "C 2.12 -0.05 -0.62; Mo 1.64 -0.33 1.56; Mo -1.52 1.84 0.09; C -2.36 -0.06 -0.64; Mo -1.50 -1.91 0.24; C -0.10 -1.62 1.91; Mo 1.11 1.59 -1.66; Mo 1.24 -1.73 -1.67; Mo -1.26 -0.03 -2.45; Mo -1.18 -0.03 2.74; C -0.03 3.09 -0.73; C -0.06 -3.12 -0.71; Mo 1.09 2.87 1.05; C -2.44 1.46 1.93; Mo 1.08 -3.12 1.04; C 2.43 1.52 2.00"}, "the highest saddle, in r²SCAN": {"on a hop in which": "the guest moves 1.14 Å and an atom of Mo moves 1.0 Å", "guest's nearest atoms' distances, Å": {"C": [2.19, 2.25, 2.64], "Mo": [2.32, 2.45, 2.56, 2.61, 2.82, 2.83]}, "guest's Bader charge, e": -0.39, "guest's Bader volume, Å³": 16.0, "guest's moment, μB": 0.0, "relaxation volume, Å³": 16.6, "atoms around the guest (x y z from it, Å)": "C 1.82 0.25 1.19; C -0.40 1.73 -1.38; Mo 1.74 1.14 -1.03; Mo -1.92 -1.48 0.40; Mo -1.76 1.83 0.32; Mo 0.68 -1.33 2.14; C 1.90 -1.17 -1.42; Mo -1.65 0.26 -2.27; Mo 0.72 1.79 2.08; Mo 0.68 -2.73 -0.50; C -0.51 -2.84 1.23; C -2.92 0.24 1.22; Mo 3.05 -1.23 0.29; Mo -1.67 0.24 2.89; Mo 0.69 -1.21 -3.09; C -2.89 -1.24 -1.42"}, "path": {"about": "Energies here are r²SCAN's with the quicker settings, over form A, which is the lowest with the final ones. These hops can be repeated without end, and each round advances the guest by 2.6 Å along [0 0 1] on average.", "forms": {"A": {"energy, eV": 0.0, "form": "The guest lies off the sites, 1.52 Å from the nearest. Empty or shared site: Mo (1.5 Å from the guest). An atom of Mo (2.3 Å from the guest) lies off the sites, 2.06 Å from an atom of C."}, "B": {"energy, eV": 0.36, "form": "The guest lies off the sites, 0.7 Å from the nearest. Empty or shared site: Mo (0.7 Å from the guest). An atom of Mo (2.4 Å from the guest) lies off the sites, 2.27 Å from an atom of C."}}, "hops": [{"from": "A", "to": "B", "in which": "the guest moves 1.14 Å and an atom of Mo moves 1.0 Å", "top, eV": 0.58}, {"from": "B", "to": "A", "in which": "the guest moves 1.3 Å and an atom of Mo moves 1.16 Å", "top, eV": 0.49}, {"from": "A", "to": "A", "in which": "the guest moves 1.36 Å", "top, eV": 0.2}]}, "run_times": ["r²SCAN relaxation of the perfect supercell, in our DFT code (144 atoms): 133 s on 16 vCPUs (AMD EPYC).", "r²SCAN single points at the full cutoff, on the fine mesh with a search for lower electronic states, and on the coarse mesh, in our DFT code, 8 runs (144 to 145 atoms): 50 to 62 s each on one H100.", "single points in PBEsol, RPBE, optB86b-vdW, in our DFT code, 2 runs (144 to 145 atoms): 12 to 61 s each on one H100.", "relaxations of a reference crystal or molecule in each functional, in our DFT code, 8 runs (1 to 12 atoms): 9 to 58 s each on 8 vCPUs (AMD EPYC, Intel Xeon).", "a search for forms and paths with the learned potential PET-OMat-S 1.0, which only proposes structures (145 atoms): 1,343 s on 8 vCPUs (Intel Xeon).", "a stretch of the search for the lowest path, which is many r²SCAN relaxations and elastic bands, in our DFT code (145 atoms): 1,125 s on one H100."]}